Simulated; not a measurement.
{"formula": "Ba6Al5N", "space_group": "R-3c", "property": "orbital make-up of the electronic states", "method": {"name": "r²SCAN, with Löwdin's projections of the states", "program": "our DFT code", "known_error": "In our tests on 61 crystals, our DFT code and VASP agreed within 0.05 eV on a centre and 1 point on a share nine times in ten, but another choice of orbitals often changes a share by 10 to 60% of itself, and typically moves a centre by 0.1 eV, or by 0.3 for an early metal's d and 0.7 for a metal's p."}, "notes": ["Our DFT code projects the states on free atoms' orbitals, made orthogonal by Löwdin's method, and our own script averages over energy, so counts and shares are approximate.", "A shell's centre is the mean energy of the middle 80% of its filled states, over all its element's atoms, and its marks are the means around their 10% and 90% points. Its count includes its share of the bonds, so a formally empty shell has one too.", "What a shell has below the lowest energy that is counted, as in the 2s bands of N, O and F, is left out, so its count can be short.", "Energies are from the Fermi level, and states are counted down to −12 eV, or −17 for Ba 5p. A shell may have gaps between its marks, so its centre is a mean and needn't be a level. Weight in a distant band can pull a mark far out, and the centre too.", "Densities of states are of both spins, and are converged to about 5%, except beside narrow peaks and in dips. Those at the Fermi level are averaged over about 0.1 eV, so beside a steep edge they take in its tail.", "The rest of the states lies in shells that aren't named, such as most elements' outer s, or in no orbital, as between the atoms. Most metals' empty p shells aren't projected on, so their neighbours' counts and shares take in part of that weight.", "The empty d shell of Ba is projected on for the shares, and not for the counts.", "The d shell of Ba is wide enough to take in part of the neighbours' states, so its weight at the Fermi level can be too high.", "These states are calculated without spin–orbit coupling, which would split Ba 5p."], "values": {"filled_shells": {"Ba 5p": {"electrons_per_atom": 6.0, "centre_eV": -14.09, "lower_mark_eV": -14.6, "upper_mark_eV": -13.6}, "Al 3p": {"electrons_per_atom": 2.7, "centre_eV": -1.75, "lower_mark_eV": -5.2, "upper_mark_eV": -0.5}, "N 2p": {"electrons_per_atom": 4.7, "centre_eV": -2.02, "lower_mark_eV": -2.2, "upper_mark_eV": -1.4}}, "states_at_the_fermi_level_per_eV_per_atom": 0.53, "mean_states_per_eV_per_atom_in_ranges_from_the_fermi_level": {"−1.5 to 0 eV": 0.64, "−0.3 to 0 eV": 0.53, "0 to 0.3 eV": 0.58, "0 to 1.5 eV": 0.66}, "shares_at_the_fermi_level_percent": {"Ba 5d": 57, "Al 3p": 33, "N 2p": 1, "the rest": 9}, "states_at_the_fermi_level_per_eV_per_atom_of_its_element": {"Ba 5d": 0.6, "Al 3p": 0.42, "N 2p": 0.079}}, "structure": {"cell": {"a": 8.058, "c": 42.909}, "sites": [["Ba", "36f", 0.0121, 0.4469, 0.202], ["Al", "12c", 0, 0, 0.1985], ["Al", "18e", 0.8043, 0, 0.25], ["N", "6b", 0, 0, 0]], "relaxed_in": "r²SCAN", "starting_structure": "a guess, made by putting other elements into another crystal's structure, and relaxing or resizing it with learned potentials"}, "ground_state": {"method": "r²SCAN", "program": "our DFT code", "energy_above_hull_meV_per_atom": 44, "magnetic_order": "none"}, "notes_on_the_results": {"notes": ["Within 1.5 eV of the Fermi level the density of states, per eV and atom and averaged over about 0.1 eV, is highest (1.33) at −0.95 eV. It stays above half of that from −1.53 to −0.73 eV, which reaches beyond those 1.5 eV. Unaveraged, it is under 0.002, as in a gap or a very light band, from about −0.63 to −0.38 eV."]}, "run_times": {"this_property": ["Our DFT code, r²SCAN single point with density of states, 2 runs (24 atoms, 5×5×5 k-mesh, 10×10×10 k-mesh for the density of states): 1.7 to 1.8 min each on 16 vCPUs (AMD EPYC).", "Of these, the runs added for the analysis of the shells (methods run: r²SCAN) used 28 vCPU-minutes.", "Of these, the runs added for the analysis of the Fermi level (methods run: r²SCAN) used 28 vCPU-minutes.", "A calculation may also rest on runs that weren't added for it."]}}